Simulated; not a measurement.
{"series": "Clusters of 3 atoms on TiN(111), with a full layer of NH in the places of the next N", "what_changes": "the metal", "about": "These values are gathered from the members' own records, and the series may have further members that aren't given here. A pair of members is compared in the methods that have both. The methods disagree on it if two put it in opposite orders, each by more than any stated margin, and it's otherwise too close to tell if one is within that margin. Signs are counted likewise. A percentage is null where the mean size is within the margin. Agreement between methods doesn't show that they're right.", "quantities": [{"quantity": "heaped less flat, for the whole cluster (positive if flat is lower), in eV", "methods_and_checks": ["Slab DFT in our DFT code, on the lowest flat and heaped clusters that a search with learned potentials and DFT found. Each semilocal method relaxed those, and any hybrid's or VASP's values are single points. A positive binding is a gain. One that breaks or much stretches a bond of the slab counts as reacted, and is used only where no other was found, or where most clusters react. A cluster is heaped if an atom sits on top of others, or stands over 1.2 Å above one and clearly further from the slab, so an upright one counts. Any other is called flat, and can be tilted, puckered or even three-dimensional. Either may be a saddle. This method missed our own marks against measurements. In r²SCAN+rVV10, dimers' binding on metals had a median error of 47% (0.09 eV; always guessing the measured median gives 34%), too strong in 6 of 14, with the right sign in 10 of 11 changes over 0.1 eV. Lone atoms' binding, nearly all on metals, had a median error of 26% (0.53 eV; always guessing the measured median gives 15%), too strong in 21 of 26, with the right sign in 48 of 62 changes over 0.1 eV. Whether the flat cluster of six is the lower gave the observed wetting in 50 of 59 pairs, and wrongly said 'wets' in 9 and 'does not wet' in 0, while guessing that metals alone are wetted gets 50. No nitride, silica or passivated face was among these. The search can miss a form's lowest cluster, and the slab, its mesh or a sheet's cell can be too small. A search of twice the effort from another seed, on 25 random pairs whose surface mostly stays intact, ended over 0.1 eV lower for 8 of 129 structures and as much higher for 1 (by at most 1.2 eV, or 11% of that one's binding against free atoms). It found 6 forms that the first hadn't, and missed 3. With a denser mesh (and a metal one layer thicker) or a wider sheet, the binding per atom of 12 clusters of four against free atoms moved by at most 0.09 eV (2%). Heaped less flat moved by at most 0.11 eV (10% of its mean size), but for one case whose new search missed the lowest heap, by 2.0 eV."], "members": [{"member": "Ag", "note": "Its own record lists doubts.", "r²SCAN+rVV10": -0.31, "RPBE": 0.52, "PBEsol": -0.42}, {"member": "Al", "note": "A reacted structure lies 1.9 eV lower in r²SCAN+rVV10. Its own record lists doubts.", "r²SCAN+rVV10": 0.17, "RPBE": -0.08, "PBEsol": 0.39}, {"member": "Au", "note": "Its own record lists doubts.", "r²SCAN+rVV10": 0.82, "RPBE": 1.07, "PBEsol": 0.56}, {"member": "Co", "note": "Its own record lists doubts.", "r²SCAN+rVV10": 1.49, "RPBE": 2.23}, {"member": "Cu", "note": "Its own record lists doubts.", "r²SCAN+rVV10": -0.91, "PBEsol": -0.41}, {"member": "Fe", "note": "A reacted structure lies 0.6 eV lower in r²SCAN+rVV10. Its own record lists doubts.", "r²SCAN+rVV10": 0.69}, {"member": "In", "r²SCAN+rVV10": 0.22, "RPBE": -0.18, "PBEsol": 0.2}, {"member": "Mg", "note": "Its own record lists doubts.", "r²SCAN+rVV10": 0.75, "RPBE": 0.38, "PBEsol": 0.85}, {"member": "Mn", "note": "A reacted structure lies 1.9 eV lower in r²SCAN+rVV10. Its own record lists doubts.", "r²SCAN+rVV10": 0.55, "RPBE": -0.03, "PBEsol": 1.6}, {"member": "Mo", "note": "A reacted structure lies 3.8 eV lower in r²SCAN+rVV10. Its own record lists doubts.", "r²SCAN+rVV10": -0.33, "RPBE": -0.67, "PBEsol": -0.09}, {"member": "Nb", "note": "A reacted structure lies 5.1 eV lower in r²SCAN+rVV10. Its own record lists doubts.", "r²SCAN+rVV10": 1.33, "RPBE": 1.11, "PBEsol": 1.88}, {"member": "Ni", "note": "Its own record lists doubts.", "r²SCAN+rVV10": 1.58}, {"member": "Pt", "note": "A reacted structure lies 1.7 eV lower in r²SCAN+rVV10. Its own record lists doubts.", "r²SCAN+rVV10": -0.93, "RPBE": -0.69, "PBEsol": -1.06}, {"member": "Sn", "note": "Its own record lists doubts.", "r²SCAN+rVV10": 0.17, "RPBE": 0.0, "PBEsol": 0.07}, {"member": "W", "note": "A reacted structure lies 4.0 eV lower in r²SCAN+rVV10. Its own record lists doubts.", "r²SCAN+rVV10": -0.21, "RPBE": -0.57, "PBEsol": 0.1}], "agreement": {"margin": 0.05, "RPBE against r²SCAN+rVV10": {"on_each_member's_sign": {"agree": 7, "disagree": 3, "too_close_to_tell": 2}, "on_each_pair's_order": {"agree": 52, "disagree": 6, "too_close_to_tell": 8}, "mean_difference": -0.0525, "mean_absolute_difference_as_percent_of_the_mean_size": 65.2, "mean_absolute_difference_in_changes_between_members_as_percent_of_their_mean_size": 60.7}, "PBEsol against r²SCAN+rVV10": {"on_each_member's_sign": {"agree": 11, "disagree": 1}, "on_each_pair's_order": {"agree": 56, "disagree": 3, "too_close_to_tell": 7}, "mean_difference": 0.196, "mean_absolute_difference_as_percent_of_the_mean_size": 53.6, "mean_absolute_difference_in_changes_between_members_as_percent_of_their_mean_size": 51.8}}}, {"quantity": "binding per atom, against lone adatoms, in eV", "methods_and_checks": ["Slab DFT in our DFT code, on the lowest flat and heaped clusters that a search with learned potentials and DFT found. Each semilocal method relaxed those, and any hybrid's or VASP's values are single points. A positive binding is a gain. One that breaks or much stretches a bond of the slab counts as reacted, and is used only where no other was found, or where most clusters react. A cluster is heaped if an atom sits on top of others, or stands over 1.2 Å above one and clearly further from the slab, so an upright one counts. Any other is called flat, and can be tilted, puckered or even three-dimensional. Either may be a saddle. This method missed our own marks against measurements. In r²SCAN+rVV10, dimers' binding on metals had a median error of 47% (0.09 eV; always guessing the measured median gives 34%), too strong in 6 of 14, with the right sign in 10 of 11 changes over 0.1 eV. Lone atoms' binding, nearly all on metals, had a median error of 26% (0.53 eV; always guessing the measured median gives 15%), too strong in 21 of 26, with the right sign in 48 of 62 changes over 0.1 eV. Whether the flat cluster of six is the lower gave the observed wetting in 50 of 59 pairs, and wrongly said 'wets' in 9 and 'does not wet' in 0, while guessing that metals alone are wetted gets 50. No nitride, silica or passivated face was among these. The search can miss a form's lowest cluster, and the slab, its mesh or a sheet's cell can be too small. A search of twice the effort from another seed, on 25 random pairs whose surface mostly stays intact, ended over 0.1 eV lower for 8 of 129 structures and as much higher for 1 (by at most 1.2 eV, or 11% of that one's binding against free atoms). It found 6 forms that the first hadn't, and missed 3. With a denser mesh (and a metal one layer thicker) or a wider sheet, the binding per atom of 12 clusters of four against free atoms moved by at most 0.09 eV (2%). Heaped less flat moved by at most 0.11 eV (10% of its mean size), but for one case whose new search missed the lowest heap, by 2.0 eV."], "members": [{"member": "Ag", "note": "Its own record lists doubts.", "r²SCAN+rVV10": 0.87, "RPBE": 0.62, "PBEsol": 0.84}, {"member": "Al", "note": "A reacted structure lies 1.9 eV lower in r²SCAN+rVV10. Its own record lists doubts.", "r²SCAN+rVV10": -0.27, "RPBE": -0.2, "PBEsol": -0.23}, {"member": "Au", "note": "Its own record lists doubts.", "r²SCAN+rVV10": 0.59, "RPBE": 0.49, "PBEsol": 0.52}, {"member": "Co", "note": "Its own record lists doubts.", "r²SCAN+rVV10": 0.34, "RPBE": 0.68}, {"member": "Cu", "note": "Its own record lists doubts.", "r²SCAN+rVV10": 0.34, "PBEsol": 0.13}, {"member": "Fe", "note": "A reacted structure lies 0.6 eV lower in r²SCAN+rVV10. Its own record lists doubts.", "r²SCAN+rVV10": 0.16}, {"member": "In", "r²SCAN+rVV10": -0.21, "RPBE": -0.17, "PBEsol": -0.19}, {"member": "Mg", "note": "Its own record lists doubts.", "r²SCAN+rVV10": 0.06, "RPBE": 0.1, "PBEsol": 0.11}, {"member": "Mn", "note": "A reacted structure lies 1.9 eV lower in r²SCAN+rVV10. Its own record lists doubts.", "r²SCAN+rVV10": 0.08, "RPBE": 0.11, "PBEsol": 0.45}, {"member": "Mo", "note": "A reacted structure lies 3.8 eV lower in r²SCAN+rVV10. Its own record lists doubts.", "r²SCAN+rVV10": 0.55, "RPBE": 0.57, "PBEsol": 0.34}, {"member": "Nb", "note": "A reacted structure lies 5.1 eV lower in r²SCAN+rVV10. Its own record lists doubts.", "r²SCAN+rVV10": 0.39, "RPBE": 0.26, "PBEsol": 0.29}, {"member": "Ni", "note": "Its own record lists doubts.", "r²SCAN+rVV10": 0.43, "RPBE": 0.43}, {"member": "Pd", "note": "Its own record lists doubts.", "r²SCAN+rVV10": 0.64, "RPBE": 0.81, "PBEsol": 0.6}, {"member": "Pt", "note": "A reacted structure lies 1.7 eV lower in r²SCAN+rVV10. Its own record lists doubts.", "r²SCAN+rVV10": 1.27, "RPBE": 1.32, "PBEsol": 1.14}, {"member": "Sb", "note": "In RPBE a structure is from another search. Its own record lists doubts.", "r²SCAN+rVV10": 1.54, "PBEsol": 1.16}, {"member": "Sn", "note": "Its own record lists doubts.", "r²SCAN+rVV10": -0.22, "RPBE": 0.1, "PBEsol": -0.52}, {"member": "Ta", "note": "The surface reacts, and a lower structure may well have been missed.", "r²SCAN+rVV10": -0.03, "RPBE": -0.06, "PBEsol": 0.21}, {"member": "Ti", "note": "The surface reacts, and a lower structure may well have been missed.", "r²SCAN+rVV10": 0.44, "RPBE": 0.31, "PBEsol": 0.48}, {"member": "W", "note": "A reacted structure lies 4.0 eV lower in r²SCAN+rVV10. Its own record lists doubts.", "r²SCAN+rVV10": 0.71, "RPBE": 0.71, "PBEsol": 0.5}, {"member": "Zn", "note": "Its own record lists doubts.", "r²SCAN+rVV10": 0.2, "RPBE": 0.04, "PBEsol": 0.21}], "agreement": {"margin": 0.04, "RPBE against r²SCAN+rVV10": {"on_each_member's_sign": {"agree": 14, "disagree": 1, "too_close_to_tell": 2}, "on_each_pair's_order": {"agree": 114, "disagree": 13, "too_close_to_tell": 9}, "mean_difference": 0.0165, "mean_absolute_difference_as_percent_of_the_mean_size": 25.8, "mean_absolute_difference_in_changes_between_members_as_percent_of_their_mean_size": 35.8}, "PBEsol against r²SCAN+rVV10": {"on_each_member's_sign": {"agree": 16, "disagree": 0, "too_close_to_tell": 1}, "on_each_pair's_order": {"agree": 115, "disagree": 10, "too_close_to_tell": 11}, "mean_difference": -0.0535, "mean_absolute_difference_as_percent_of_the_mean_size": 29.1, "mean_absolute_difference_in_changes_between_members_as_percent_of_their_mean_size": 36.0}}}, {"quantity": "energy per atom over the bulk metal, in eV", "methods_and_checks": ["Slab DFT in our DFT code, on the lowest flat and heaped clusters that a search with learned potentials and DFT found. Each semilocal method relaxed those, and any hybrid's or VASP's values are single points. A positive binding is a gain. One that breaks or much stretches a bond of the slab counts as reacted, and is used only where no other was found, or where most clusters react. A cluster is heaped if an atom sits on top of others, or stands over 1.2 Å above one and clearly further from the slab, so an upright one counts. Any other is called flat, and can be tilted, puckered or even three-dimensional. Either may be a saddle. This method missed our own marks against measurements. In r²SCAN+rVV10, dimers' binding on metals had a median error of 47% (0.09 eV; always guessing the measured median gives 34%), too strong in 6 of 14, with the right sign in 10 of 11 changes over 0.1 eV. Lone atoms' binding, nearly all on metals, had a median error of 26% (0.53 eV; always guessing the measured median gives 15%), too strong in 21 of 26, with the right sign in 48 of 62 changes over 0.1 eV. Whether the flat cluster of six is the lower gave the observed wetting in 50 of 59 pairs, and wrongly said 'wets' in 9 and 'does not wet' in 0, while guessing that metals alone are wetted gets 50. No nitride, silica or passivated face was among these. The search can miss a form's lowest cluster, and the slab, its mesh or a sheet's cell can be too small. A search of twice the effort from another seed, on 25 random pairs whose surface mostly stays intact, ended over 0.1 eV lower for 8 of 129 structures and as much higher for 1 (by at most 1.2 eV, or 11% of that one's binding against free atoms). It found 6 forms that the first hadn't, and missed 3. With a denser mesh (and a metal one layer thicker) or a wider sheet, the binding per atom of 12 clusters of four against free atoms moved by at most 0.09 eV (2%). Heaped less flat moved by at most 0.11 eV (10% of its mean size), but for one case whose new search missed the lowest heap, by 2.0 eV."], "members": [{"member": "Ag", "note": "Its own record lists doubts.", "r²SCAN+rVV10": 1.63, "RPBE": 1.07, "PBEsol": 1.54}, {"member": "Al", "note": "A reacted structure lies 1.9 eV lower in r²SCAN+rVV10. Its own record lists doubts.", "r²SCAN+rVV10": 0.45, "RPBE": 0.52, "PBEsol": 0.27}, {"member": "Au", "note": "Its own record lists doubts.", "r²SCAN+rVV10": 1.52, "RPBE": 0.83, "PBEsol": 1.49}, {"member": "Co", "note": "Its own record lists doubts.", "r²SCAN+rVV10": 1.52, "RPBE": 1.29}, {"member": "Cu", "note": "Its own record lists doubts.", "r²SCAN+rVV10": 1.71, "PBEsol": 1.58}, {"member": "Fe", "note": "A reacted structure lies 0.6 eV lower in r²SCAN+rVV10. Its own record lists doubts.", "r²SCAN+rVV10": 1.85}, {"member": "Mg", "note": "Its own record lists doubts.", "r²SCAN+rVV10": 0.09, "RPBE": 0.36, "PBEsol": 0.0}, {"member": "Mo", "note": "A reacted structure lies 3.8 eV lower in r²SCAN+rVV10. Its own record lists doubts.", "r²SCAN+rVV10": 2.86, "RPBE": 2.62, "PBEsol": 2.61}, {"member": "Nb", "note": "A reacted structure lies 5.1 eV lower in r²SCAN+rVV10. Its own record lists doubts.", "r²SCAN+rVV10": 1.96, "RPBE": 1.9, "PBEsol": 1.66}, {"member": "Ni", "note": "Its own record lists doubts.", "r²SCAN+rVV10": 1.45, "RPBE": 1.39}, {"member": "Pd", "note": "Its own record lists doubts.", "r²SCAN+rVV10": 2.3, "RPBE": 1.76, "PBEsol": 2.27}, {"member": "Pt", "note": "A reacted structure lies 1.7 eV lower in r²SCAN+rVV10. Its own record lists doubts.", "r²SCAN+rVV10": 2.63, "RPBE": 2.07, "PBEsol": 2.63}, {"member": "Ta", "note": "The surface reacts, and a lower structure may well have been missed.", "r²SCAN+rVV10": -0.01, "RPBE": -0.02, "PBEsol": -0.09}, {"member": "Ti", "note": "The surface reacts, and a lower structure may well have been missed.", "r²SCAN+rVV10": -1.4, "RPBE": -1.21, "PBEsol": -1.44}, {"member": "W", "note": "A reacted structure lies 4.0 eV lower in r²SCAN+rVV10. Its own record lists doubts.", "r²SCAN+rVV10": 3.53, "RPBE": 3.21, "PBEsol": 3.16}, {"member": "Zn", "note": "Its own record lists doubts.", "r²SCAN+rVV10": 1.28, "RPBE": 0.7, "PBEsol": 1.24}], "agreement": {"margin": 0.04, "RPBE against r²SCAN+rVV10": {"on_each_member's_sign": {"agree": 13, "disagree": 0, "too_close_to_tell": 1}, "on_each_pair's_order": {"agree": 85, "disagree": 5, "too_close_to_tell": 1}, "mean_difference": -0.237, "mean_absolute_difference_as_percent_of_the_mean_size": 19.4, "mean_absolute_difference_in_changes_between_members_as_percent_of_their_mean_size": 24.9}, "PBEsol against r²SCAN+rVV10": {"on_each_member's_sign": {"agree": 11, "disagree": 0, "too_close_to_tell": 2}, "on_each_pair's_order": {"agree": 76, "disagree": 0, "too_close_to_tell": 2}, "mean_difference": -0.125, "mean_absolute_difference_as_percent_of_the_mean_size": 7.6, "mean_absolute_difference_in_changes_between_members_as_percent_of_their_mean_size": 8.3}}}]}